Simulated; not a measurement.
{"material": "P6₃22 Ni₃N(0001) on R-3m SrNiF₆(11-20)", "family": "metals on semiconductors and insulators", "design": {"substrate": "SrNiF6", "film": "Ni3N", "fit": 1}, "method": "One abrupt interface between two stoichiometric slabs in vacuum, at 0 K, with the film strained to the substrate. Indices are on the axes of each space group's standard setting. Each crystal was relaxed beforehand in r²SCAN+rVV10 in VASP. The learned potential PET-MAD ranked its faces and endings, and with D3 chose the arrangement, and but for magnetic metals and some other magnets set the film's thinning and inner displacements and each slab's far face, which DFT holds as they are. r²SCAN+rVV10 in our DFT code (PAW, 480 eV, dipole correction) relaxed up to 6 Å on each side of the interface, and the same atoms of each slab alone, for up to three pairs of endings. The values are those of the pair with the highest work of separation less the cost of its two cuts, which is the potential's less what the bare slabs gain in DFT. Band edges are those of the unstrained bulk crystals in HSE06, plus any spin–orbit shift from r²SCAN in VASP, lined up by the atoms' potentials in each slab's middle, and followed to the interface along any field there.", "check_against_measurements": {"summary": "The barriers were compared with published measurements on 249 pairs, whatever face was measured and with a pair's two barriers related by its measured gap, and were 0.45 eV off for electrons and 0.53 for holes (root mean square), with the largest misses on wide gaps. Their differences between two substrates under one metal beat predicting none, though for electrons only narrowly without the gaps of over 5 eV, but those between two metals on one substrate didn't: they were 0.44 eV off against 0.38, though 70% of those measured at 0.2 eV or more had the right sign. The works were compared with those of 62 pairs, mostly from liquid drops on ceramics or glass and then raised by 28% (the median by which the solid metals' calculated surface energies exceed their liquids' measured surface tensions), and were 0.76 J/m² too high on average, most of all on nitrides, SiC and diamond, and their differences were worse than predicting none (1.04 against 0.54 J/m²). The dipole is unchecked. Where two metals' barriers were calculated to differ by 0.65 eV or more, the measured difference was typically a third of that, so a ranking of metals is the calculation's, and may not hold in real contacts. The 25 electron barriers that were calculated at 0.6 eV or less, with 1.5 eV or more for holes, were 0.5 eV too low on average. About a fifth of the library was added after this comparison: most of its magnets, ordered alloys and semimetals, every crystal of over 24 atoms, and those with Pr, Nd or a noble gas. Eleven electron barriers with those metals, seven of them Cr's, were then 0.77 eV off, or 0.43 without Cr on BN, which was 2.2 eV too low. Three more were stopped unfinished.", "properties": {"electron barrier": {"bar": "missed, with an error in a change of substrate of 0.63 eV, against a bar of 0.40 and 1.31 for predicting no change", "least_change_taken_as_resolved": "0.65 eV"}, "hole barrier": {"bar": "missed, with an error in a change of substrate of 0.80 eV, against a bar of 0.40 and 1.71 for predicting no change", "least_change_taken_as_resolved": "0.8 eV"}}, "failed": {"a barrier's change between two metals on one substrate": "an error of 0.44 eV, against a bar of 0.40 and 0.38 for predicting no change", "work of separation": "an error in a change of 1.04 J/m², against a bar of 0.45 and 0.54 for predicting no change"}}, "known_limit": "Against measurements of liquid metals on crystals with a gap, this method's works of separation did worse than predicting no change. They are those of ideal, clean faces, and can be many times the measured ones, above all on diamond, SiC and nitrides.", "warnings": ["Nothing tests how far the two crystals would react in time, or whether this interface could be grown. Other faces, endings or oxygen contents can give very different values."], "caution": "Some of these results are doubtful; see the notes after them.", "substrate": {"formula": "SrNiF6", "space_group": "R-3m", "lattice_lengths_A": [7.042, 7.042, 6.602], "face": "(11-20)", "cells_in_the_ending": 1, "outer_planes_before_relaxing": "F₂, SrNiF₂ at 1.2 Å, F₂ at 2.5 Å", "on_the_relaxed_bare_face": "each element's outermost atom lies at a depth of 0.0 Å for F, 1.2 Å for Ni and 1.4 Å for Sr", "hse06_gap_eV": 3.84, "r2scan_rvv10_gap_without_spin_orbit_coupling_eV": 2.03, "spin_orbit_coupling_included": true, "bare_ionisation_energy_eV": 10.81, "bare_electron_affinity_eV": 6.98}, "film": {"formula": "Ni3N", "space_group": "P6_322", "lattice_lengths_A": [4.57, 4.57, 4.228], "face": "(0001)", "cells_in_the_ending": 1, "outer_planes_before_relaxing": "Ni₃, N at 1.1 Å, Ni₃ at 2.1 Å", "on_the_relaxed_bare_face": "each element's outermost atom lies at a depth of 0.0 Å for Ni and 0.8 Å for N", "note": "The lattice lengths are the unstrained crystal's, and the bare levels the strained film's.", "bare_work_function_eV": 5.31}, "fit": "3 cells of Ni₃N(0001) on 2 of SrNiF₆(11-20), with [11-20] along [1-10-1], in 53.7 Å² and 168 atoms; the film is strained by +2.7% and −3.7% in the plane and +1.0% along its normal", "values": {"electron_barrier_eV": 0.49, "hole_barrier_eV": 3.34, "work_of_separation_J_per_m2": 2.21, "shortest_distance_across_A": 1.87, "interface_dipole_eV": -2.16}, "standard_errors": {"electron_barrier_eV": 0.2, "hole_barrier_eV": 0.2, "interface_dipole_eV": 0.2}, "definitions": {"electron_barrier_eV": "The substrate's conduction edge less the Fermi level.", "hole_barrier_eV": "The Fermi level less the substrate's valence edge.", "work_of_separation_J_per_m2": "The energy to part the interface into two relaxed slabs, with the film still strained.", "shortest_distance_across_A": "The shortest distance between an atom of the substrate and one of the film.", "interface_dipole_eV": "How far joining raises the film's levels against the substrate's, from where a common vacuum level puts them.", "standard_errors": "Rough allowances for tied endings, a field in a slab, charge in r²SCAN's bands or a semimetal's gap on the k-mesh. They aren't statistical, and leave out the method's own error."}, "search": ["the learned potential PET-MAD, with D3's dispersion, relaxed 32 placings of 2 pairs of endings, and has a work of separation of 2.60 J/m² for this one", "SrNiF₆ ends, before relaxing and in one cell of its face, in F₂, SrNiF₂ at 1.2 Å, F₂ at 2.5 Å", "Ni₃N ends, before relaxing and in one cell of its face, in Ni₃, N at 1.1 Å, Ni₃ at 2.1 Å", "Ni₃N is chiral, and the search may have laid it in either hand"], "other_endings": ["in the same DFT with Ni₃N ending in N, Ni₃ at 1.1 Å, N at 2.1 Å, which ranks 1.36 J/m² behind: electron barrier 0.53 eV, hole barrier 3.30 eV, dipole −1.87 eV and work of separation 0.85 J/m², with a bare work function of 5.64 eV for Ni₃N and Ni–F nearest across (its joined cell's furthest atom, of N, moved 1.46 Å; less sure, for charge in r²SCAN's own bands and a rearranged joined cell)"], "bonding": "shortest distance across 1.87 Å (Ni–F, the film's atom first); contacts within 1.17 times their covalent radii and 0.7 Å of both atoms' shortest: Ni–F 16.8 per nm² at 1.87–2.08 Å", "structure": {"cell_A": [[4.623, 0.0, 0.0], [1.662, 11.612, 0.0], [0.0, 0.0, 48.0]], "symbols": "F F Sr Ni F F F F F F Sr Ni F F F F F F Sr Ni F F F F F F Sr Ni F F F F F F Sr Ni F F F F F F Sr Ni F F F F F F Sr Ni F F F F F F Sr Ni F F F F F F Sr Ni F F F F F F Sr Ni F F F F F F Sr Ni F F F F F F Sr Ni F F F F N Ni Ni Ni N Ni Ni Ni N Ni Ni Ni N Ni Ni Ni N Ni Ni Ni N Ni Ni Ni N Ni Ni Ni N Ni Ni Ni N Ni Ni Ni N Ni Ni Ni N Ni Ni Ni N Ni Ni Ni N Ni Ni Ni N Ni Ni Ni N Ni Ni Ni N Ni Ni Ni N Ni Ni Ni N Ni Ni Ni", "substrate_atoms": 96, "positions_from_the_learned_potential_A": [[3.39, 0.7, 7.0], [4.35, 5.13, 7.02], [3.88, 2.91, 8.41], [5.45, 5.81, 8.21], [1.64, 4.23, 8.18], [1.49, 1.6, 8.2], [4.37, 5.17, 9.49], [3.42, 0.64, 9.47], [2.68, 3.53, 10.62], [0.45, 2.3, 10.63], [3.14, 5.81, 11.82], [1.57, 2.91, 11.86], [2.32, 1.3, 11.84], [0.82, 4.51, 11.86], [0.44, 2.3, 13.08], [2.71, 3.51, 13.08], [3.45, 0.61, 14.15], [4.32, 5.2, 14.15], [3.88, 2.9, 15.37], [0.83, 5.81, 15.37], [1.57, 4.19, 15.37], [1.58, 1.62, 15.37], [4.32, 5.2, 16.6], [3.45, 0.61, 16.6], [2.71, 3.51, 17.67], [0.44, 2.3, 17.67], [3.14, 5.81, 18.89], [1.57, 2.9, 18.89], [2.31, 1.28, 18.89], [0.84, 4.52, 18.89], [0.44, 2.3, 20.12], [2.71, 3.51, 20.12], [3.45, 0.61, 21.19], [4.32, 5.2, 21.19], [3.88, 2.91, 22.24], [5.43, 5.84, 22.43], [1.61, 4.23, 22.52], [1.54, 1.57, 22.49], [4.34, 5.21, 23.73], [3.41, 0.61, 23.74], [2.48, 3.86, 25.5], [0.63, 2.14, 25.14], [2.07, 11.44, 25.71], [1.16, 3.17, 26.48], [1.68, 0.3, 27.91], [3.63, 5.93, 28.13], [4.51, 2.43, 27.56], [1.61, 4.35, 27.81], [1.91, 6.51, 7.0], [2.87, 10.93, 7.02], [2.4, 8.72, 8.41], [2.31, 0.01, 8.21], [4.79, 10.03, 8.18], [4.64, 7.4, 8.2], [2.89, 10.98, 9.49], [1.94, 6.44, 9.47], [5.82, 9.33, 10.62], [3.59, 8.11, 10.63], [4.62, 0.0, 11.82], [4.71, 8.71, 11.86], [5.46, 7.1, 11.84], [3.97, 10.32, 11.86], [3.58, 8.1, 13.08], [5.85, 9.32, 13.08], [1.96, 6.41, 14.15], [2.84, 11.0, 14.15], [2.4, 8.71, 15.37], [3.97, 11.61, 15.37], [4.71, 9.99, 15.37], [4.72, 7.42, 15.37], [2.84, 11.0, 16.6], [1.96, 6.41, 16.6], [5.85, 9.32, 17.67], [3.58, 8.1, 17.67], [1.66, 11.61, 18.89], [4.71, 8.71, 18.89], [5.45, 7.09, 18.89], [3.98, 10.33, 18.89], [3.58, 8.1, 20.12], [5.85, 9.32, 20.12], [1.96, 6.41, 21.19], [2.84, 11.0, 21.19], [2.4, 8.71, 22.13], [3.99, 11.59, 22.42], [4.79, 9.99, 22.47], [4.63, 7.43, 22.46], [2.84, 10.84, 23.61], [1.95, 6.6, 23.61], [2.08, 8.88, 25.71], [4.82, 7.16, 25.86], [2.63, 6.23, 25.8], [5.22, 8.81, 26.74], [1.5, 7.62, 27.99], [4.47, 10.22, 25.81], [3.83, 8.71, 27.99], [5.79, 10.3, 28.02], [3.02, 4.89, 41.0], [1.41, 7.55, 40.13], [1.53, 4.9, 40.08], [3.74, 6.21, 40.08], [5.31, 6.23, 39.05], [2.23, 6.26, 37.96], [4.62, 4.92, 37.93], [4.44, 7.5, 37.98], [3.05, 4.95, 36.91], [1.4, 7.53, 35.86], [1.51, 4.92, 35.85], [3.76, 6.25, 35.82], [5.31, 6.23, 34.78], [2.23, 6.25, 33.72], [4.61, 4.91, 33.7], [4.45, 7.52, 33.75], [3.04, 4.94, 32.66], [1.42, 7.53, 31.63], [1.5, 4.91, 31.61], [3.77, 6.25, 31.61], [5.35, 6.24, 30.48], [2.28, 6.17, 29.56], [4.56, 4.85, 29.63], [4.47, 7.56, 29.61], [0.93, 1.02, 41.0], [3.93, 3.68, 40.13], [4.06, 1.03, 40.08], [1.65, 2.34, 40.08], [3.22, 2.36, 39.05], [4.75, 2.39, 37.96], [2.52, 1.05, 37.93], [2.34, 3.63, 37.98], [0.96, 1.08, 36.91], [3.93, 3.66, 35.86], [4.04, 1.05, 35.85], [1.66, 2.38, 35.82], [3.22, 2.36, 34.78], [4.75, 2.37, 33.73], [2.5, 1.06, 33.68], [2.32, 3.64, 33.75], [0.93, 1.07, 32.65], [3.88, 3.6, 31.68], [4.01, 1.04, 31.6], [1.57, 2.39, 31.54], [3.14, 2.36, 30.48], [4.66, 2.39, 29.48], [2.45, 1.11, 29.42], [2.25, 3.6, 29.49], [5.12, 8.76, 41.0], [3.5, 11.42, 40.13], [3.63, 8.77, 40.08], [5.84, 10.08, 40.08], [2.79, 10.1, 39.05], [4.32, 10.13, 37.96], [2.09, 8.79, 37.93], [1.91, 11.37, 37.98], [5.15, 8.82, 36.91], [3.5, 11.4, 35.86], [3.6, 8.79, 35.85], [5.85, 10.12, 35.82], [2.78, 10.1, 34.78], [4.33, 10.13, 33.71], [2.1, 8.79, 33.69], [1.9, 11.38, 33.75], [5.17, 8.83, 32.66], [3.48, 11.41, 31.63], [3.63, 8.79, 31.6], [5.88, 10.12, 31.56], [2.84, 10.1, 30.46], [4.4, 10.23, 29.56], [2.16, 8.73, 29.54], [1.96, 11.47, 29.6]], "relaxed_positions_A": [[3.39, 0.7, 7.0], [4.35, 5.13, 7.02], [3.88, 2.91, 8.41], [5.45, 5.81, 8.21], [1.64, 4.23, 8.18], [1.49, 1.6, 8.2], [4.37, 5.17, 9.49], [3.42, 0.64, 9.47], [2.68, 3.53, 10.62], [0.45, 2.3, 10.63], [3.14, 5.81, 11.82], [1.57, 2.91, 11.86], [2.32, 1.3, 11.84], [0.82, 4.51, 11.86], [0.44, 2.3, 13.08], [2.71, 3.51, 13.08], [3.45, 0.61, 14.15], [4.32, 5.2, 14.15], [3.88, 2.9, 15.37], [0.83, 5.81, 15.37], [1.57, 4.19, 15.37], [1.58, 1.62, 15.37], [4.32, 5.2, 16.6], [3.45, 0.61, 16.6], [2.71, 3.51, 17.67], [0.44, 2.3, 17.67], [3.14, 5.81, 18.89], [1.57, 2.9, 18.89], [2.31, 1.28, 18.89], [0.84, 4.52, 18.89], [0.44, 2.3, 20.12], [2.71, 3.51, 20.12], [3.45, 0.61, 21.19], [4.32, 5.2, 21.19], [3.9, 2.9, 22.34], [5.45, 5.82, 22.44], [1.61, 4.21, 22.49], [1.55, 1.59, 22.48], [4.38, 5.18, 23.73], [3.4, 0.61, 23.74], [2.45, 3.85, 25.36], [0.64, 2.08, 25.07], [2.08, 11.4, 25.74], [1.18, 3.14, 26.38], [1.75, 0.28, 27.88], [3.63, 5.88, 28.16], [4.56, 2.37, 27.49], [1.63, 4.34, 27.7], [1.91, 6.51, 7.0], [2.87, 10.93, 7.02], [2.4, 8.72, 8.41], [2.31, 0.01, 8.21], [4.79, 10.03, 8.18], [4.64, 7.4, 8.2], [2.89, 10.98, 9.49], [1.94, 6.44, 9.47], [5.82, 9.33, 10.62], [3.59, 8.11, 10.63], [4.62, 0.0, 11.82], [4.71, 8.71, 11.86], [5.46, 7.1, 11.84], [3.97, 10.32, 11.86], [3.58, 8.1, 13.08], [5.85, 9.32, 13.08], [1.96, 6.41, 14.15], [2.84, 11.0, 14.15], [2.4, 8.71, 15.37], [3.97, 11.61, 15.37], [4.71, 9.99, 15.37], [4.72, 7.42, 15.37], [2.84, 11.0, 16.6], [1.96, 6.41, 16.6], [5.85, 9.32, 17.67], [3.58, 8.1, 17.67], [1.66, 11.61, 18.89], [4.71, 8.71, 18.89], [5.45, 7.09, 18.89], [3.98, 10.33, 18.89], [3.58, 8.1, 20.12], [5.85, 9.32, 20.12], [1.96, 6.41, 21.19], [2.84, 11.0, 21.19], [2.4, 8.71, 22.19], [3.98, 11.59, 22.43], [4.77, 9.98, 22.47], [4.66, 7.43, 22.48], [2.81, 10.83, 23.61], [2.01, 6.59, 23.61], [2.06, 8.85, 25.63], [4.83, 7.02, 25.87], [2.62, 6.2, 25.82], [5.2, 8.77, 26.68], [1.53, 7.61, 27.98], [4.47, 10.24, 25.8], [3.85, 8.68, 27.93], [5.81, 10.32, 28.03], [3.0, 4.93, 40.97], [1.38, 7.58, 40.1], [1.51, 4.94, 40.06], [3.72, 6.24, 40.06], [5.29, 6.26, 39.03], [2.2, 6.29, 37.93], [4.59, 4.96, 37.91], [4.41, 7.54, 37.96], [3.03, 4.98, 36.88], [1.38, 7.57, 35.84], [1.48, 4.96, 35.82], [3.73, 6.29, 35.8], [5.29, 6.26, 34.75], [2.21, 6.29, 33.7], [4.58, 4.95, 33.68], [4.43, 7.56, 33.72], [3.03, 4.99, 32.63], [1.39, 7.57, 31.61], [1.47, 4.95, 31.59], [3.75, 6.3, 31.59], [5.34, 6.27, 30.45], [2.26, 6.17, 29.54], [4.58, 4.86, 29.61], [4.46, 7.59, 29.59], [0.9, 1.06, 40.97], [3.91, 3.71, 40.1], [4.03, 1.07, 40.06], [1.62, 2.37, 40.06], [3.19, 2.39, 39.03], [4.73, 2.42, 37.93], [2.5, 1.09, 37.91], [2.32, 3.66, 37.96], [0.93, 1.11, 36.88], [3.91, 3.7, 35.84], [4.01, 1.09, 35.82], [1.64, 2.42, 35.8], [3.19, 2.39, 34.75], [4.73, 2.41, 33.7], [2.47, 1.1, 33.66], [2.31, 3.67, 33.71], [0.91, 1.12, 32.62], [3.85, 3.65, 31.61], [3.99, 1.11, 31.56], [1.56, 2.44, 31.52], [3.11, 2.42, 30.43], [4.62, 2.4, 29.42], [2.44, 1.13, 29.4], [2.23, 3.61, 29.41], [5.09, 8.8, 40.97], [3.48, 11.45, 40.1], [3.6, 8.81, 40.06], [5.81, 10.11, 40.06], [2.76, 10.13, 39.03], [4.29, 10.16, 37.93], [2.07, 8.83, 37.91], [1.89, 11.41, 37.96], [5.12, 8.85, 36.88], [3.47, 11.44, 35.84], [3.58, 8.83, 35.82], [5.83, 10.16, 35.8], [2.76, 10.13, 34.75], [4.3, 10.17, 33.69], [2.07, 8.82, 33.67], [1.89, 11.42, 33.71], [5.13, 8.87, 32.62], [3.45, 11.45, 31.59], [3.6, 8.85, 31.57], [5.84, 10.17, 31.54], [2.81, 10.14, 30.42], [4.35, 10.26, 29.51], [2.14, 8.77, 29.51], [1.89, 11.51, 29.58]], "largest_force_eV_per_A": 0.08}, "notes_on_the_results": {"warnings": ["The Fermi level has reached r²SCAN's own conduction band, whose carriers hold it back, so the barriers are less sure. The edges are read just behind the relaxed atoms.", "The joined cell has rearranged, moving an atom of F in SrNiF₆ by 3.2 Å, and another search could end elsewhere.", "The crystals have begun to react or mix, and the values include that. These atoms have lost at least half of their shortest bonds to their own crystal, and are bonded to the other: 2 F of SrNiF₆ (from Ni to Ni)."]}, "run_times": ["structure search with the learned potential PET-MAD and D3 (168 atoms): 528 s on 16 vCPUs (Intel Xeon).", "r²SCAN+rVV10 potentials and edges of a bulk crystal in our DFT code (8 atoms): 7 s on 16 vCPUs (AMD EPYC).", "HSE06 band edges of a bulk crystal in our DFT code (8 atoms): 7 s on 16 vCPUs (AMD EPYC).", "r²SCAN+rVV10 relaxation of a slab in our DFT code, 5 runs (72 to 168 atoms): 149 to 1,754 s each on 16 vCPUs (Intel Xeon).", "r²SCAN+rVV10 single point of a slab in our DFT code, 2 runs (168 atoms): 494 to 657 s each on 60 vCPUs (AMD EPYC, Intel Xeon).", "r²SCAN+rVV10 single point of a slab in our DFT code, 3 runs (72 to 96 atoms): 138 to 223 s each on 16 vCPUs (Intel Xeon)."]}